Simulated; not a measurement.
{"material": "P-3m1 Ba₃MgNb₂O₉(11-20) on P2/c ZnWO₄(110)", "family": "junctions of semiconductors and insulators", "design": {"substrate": "ZnWO4", "film": "Ba3MgNb2O9", "fit": 1}, "method": "One abrupt interface between two stoichiometric slabs in vacuum, at 0 K, with the film strained to the substrate. Indices are on the axes of each space group's standard setting. Each crystal was relaxed beforehand in r²SCAN+rVV10 in VASP. The learned potential PET-MAD ranked its faces and endings, and with D3 chose the arrangement, and but for magnetic metals and some other magnets set the film's thinning and inner displacements and each slab's far face, which DFT holds as they are. r²SCAN+rVV10 in our DFT code (PAW, 480 eV, dipole correction) relaxed up to 6 Å on each side of the interface, and the same atoms of each slab alone, for up to three pairs of endings. The values are those of the pair with the highest work of separation less the cost of its two cuts, which is the potential's less what the bare slabs gain in DFT. Band edges are those of the unstrained bulk crystals in HSE06, plus any spin–orbit shift from r²SCAN in VASP, lined up by the atoms' potentials in each slab's middle, and followed to the interface along any field there.", "check_against_measurements": {"summary": "The valence offsets were compared with published measurements on 103 pairs, whatever face was measured, and the conduction offsets on 40, many of them derived from measured gaps. They were 0.91 and 0.93 eV off (root mean square). Half of the valence offsets were within 0.38 eV, but 19 missed by over 1 eV, and the worst by 3.9 eV. Sorted afterwards, those with a face that is said to be made neutral by a partly filled plane, or with a warning of a field, did no better than predicting no change, and those with a gap of over 6 eV were about 1.2 eV off. The work and the dipole are unchecked. About a fifth of the library was added after this comparison: most of its magnets, ordered alloys and semimetals, every crystal of over 24 atoms, and those with Pr, Nd or a noble gas.", "properties": {"valence offset": {"bar": "missed, with a mean error in a change of 0.92 eV, against a bar of 0.35 and 1.76 for predicting no change", "least_change_taken_as_resolved": "0.95 eV"}, "conduction offset": {"bar": "missed, with a mean error in a change of 0.70 eV, against a bar of 0.35 and 1.42 for predicting no change", "least_change_taken_as_resolved": "0.95 eV"}}}, "warnings": ["Nothing tests how far the two crystals would react in time, or whether this interface could be grown. Other faces, endings or oxygen contents can give very different values."], "caution": "Some of these results are doubtful; see the notes after them.", "substrate": {"formula": "ZnWO4", "space_group": "P2/c", "lattice_lengths_A": [4.661, 5.689, 4.908], "face": "(110)", "cells_in_the_ending": 1, "outer_planes_before_relaxing": "ZnWO₂, O₂ at 0.8 Å, O₂ at 2.0 Å, ZnWO₂ at 2.7 Å", "on_the_relaxed_bare_face": "each element's outermost atom lies at a depth of 0.0 Å for O, 1.0 Å for W and 1.1 Å for Zn", "hse06_gap_eV": 4.35, "r2scan_rvv10_gap_without_spin_orbit_coupling_eV": 3.26, "spin_orbit_coupling_included": true, "bare_ionisation_energy_eV": 9.32, "bare_electron_affinity_eV": 4.97}, "film": {"formula": "Ba3MgNb2O9", "space_group": "P-3m1", "lattice_lengths_A": [5.762, 5.762, 7.072], "face": "(11-20)", "cells_in_the_ending": 1, "outer_planes_before_relaxing": "O₃, Ba₃MgNb₂O₃ at 1.4 Å, O₆ at 2.9 Å (the cut goes through a plane of O₆, and leaves it partly filled, with O₃)", "on_the_relaxed_bare_face": "each element's outermost atom lies at a depth of 0.0 Å for O, 1.1 Å for Nb, 1.2 Å for Ba and 1.6 Å for Mg", "note": "The lattice lengths are the unstrained crystal's, and the bare levels the strained film's.", "hse06_gap_eV": 4.26, "r2scan_rvv10_gap_without_spin_orbit_coupling_eV": 3.29, "spin_orbit_coupling_included": true, "bare_ionisation_energy_eV": 7.37, "bare_electron_affinity_eV": 3.11}, "fit": "1 cell of Ba₃MgNb₂O₉(11-20) on 2 of ZnWO₄(110), with [0001] along [1-10], in 72.2 Å² and 225 atoms; the film is strained by +4.0% and −1.7% in the plane and −0.4% along its normal", "values": {"valence_offset_eV": 0.91, "conduction_offset_eV": 0.82, "work_of_separation_J_per_m2": 1.48, "shortest_distance_across_A": 1.79, "interface_dipole_eV": -1.04, "alignment": "staggered (type II), with the lower conduction edge in ZnWO₄ and the higher valence edge in Ba₃MgNb₂O₉"}, "standard_errors": {"work_of_separation_J_per_m2": 0.04, "valence_offset_eV": 0.03, "conduction_offset_eV": 0.03, "interface_dipole_eV": 0.15, "shortest_distance_across_A": 0.05}, "definitions": {"valence_offset_eV": "The film's valence edge less the substrate's.", "conduction_offset_eV": "The film's conduction edge less the substrate's.", "work_of_separation_J_per_m2": "The energy to part the interface into two relaxed slabs, with the film still strained.", "shortest_distance_across_A": "The shortest distance between an atom of the substrate and one of the film.", "interface_dipole_eV": "How far joining raises the film's levels against the substrate's, from where a common vacuum level puts them.", "standard_errors": "Rough allowances for tied endings, a field in a slab, charge in r²SCAN's bands or a semimetal's gap on the k-mesh. They aren't statistical, and leave out the method's own error."}, "search": ["the learned potential PET-MAD, with D3's dispersion, relaxed 32 placings of 2 pairs of endings, and has a work of separation of 1.48 J/m² for this one", "ZnWO₄ ends, before relaxing and in one cell of its face, in ZnWO₂, O₂ at 0.8 Å, O₂ at 2.0 Å, ZnWO₂ at 2.7 Å", "Ba₃MgNb₂O₉ ends, before relaxing and in one cell of its face, in O₃, Ba₃MgNb₂O₃ at 1.4 Å, O₆ at 2.9 Å (the cut goes through a plane of O₆, and leaves it partly filled, with O₃)"], "other_endings": ["in the same DFT with ZnWO₄ ending in O, O at 1.1 Å, ZnWO₂ at 1.8 Å, ZnWO₂ at 2.8 Å (the cut goes through a plane of O₂, and leaves it partly filled, with O), which ranks 0.02 J/m² behind: valence offset +0.84 eV, conduction offset +0.75 eV, dipole −1.34 eV and work of separation 1.41 J/m², with a bare ionisation energy of 9.55 eV for ZnWO₄ and O–Zn nearest across (its joined cell's furthest atom, of O, moved 2.93 Å; less sure, for a rearranged joined cell and a rearranged bare slab)", "another pair of endings ties with the first, in this ranking or in the potential's alone, so its values could have come first"], "bonding": "shortest distance across 1.79 Å (O–W, the film's atom first); contacts within 1.17 times their covalent radii and 0.7 Å of both atoms' shortest: O–W 1.4 per nm² at 1.79 Å, O–Zn 1.4 per nm² at 1.85 Å, Nb–O 1.4 per nm² at 1.96 Å, Mg–O 1.4 per nm² at 2.12 Å, Ba–O 2.8 per nm² at 2.73–3.25 Å, Ba–W 1.4 per nm² at 3.56 Å", "structure": {"cell_A": [[-0.039, 7.354, 0.0], [-9.817, 0.0, 0.0], [0.0, 0.0, 53.76]], "symbols": "O O Zn W O O O O W Zn O O O O Zn W O O O O W Zn O O O O Zn W O O O O W Zn O O O O Zn W O O O O W Zn O O O O Zn W O O O O W Zn O O O O Zn W O O O O W Zn O O O O Zn W O O O O W Zn O O O O Zn W O O O O W Zn O O O O Zn W O O O O W Zn O O O O Zn W O O O O W Zn O O O O O Ba Ba Ba Mg Nb Nb O O O O O O O O O Ba Ba Ba Mg Nb Nb O O O O O O O O O Ba Ba Ba Mg Nb Nb O O O O O O O O O Ba Ba Ba Mg Nb Nb O O O O O O O O O Ba Ba Ba Mg Nb Nb O O O O O O O O O Ba Ba Ba Mg Nb Nb O O O O O O O O O Ba Ba Ba Mg Nb Nb O O O O O O", "substrate_atoms": 120, "positions_from_the_learned_potential_A": [[-0.68, 4.65, 7.56], [-1.28, 1.73, 7.33], [-0.85, 6.29, 8.42], [-1.31, 3.13, 8.33], [-2.98, 3.53, 8.72], [-4.29, 0.1, 8.84], [-0.47, 2.74, 9.9], [-2.08, 6.39, 9.94], [-3.59, 0.03, 10.46], [-3.68, 3.64, 10.54], [-2.85, 1.62, 10.73], [-4.58, 5.46, 10.69], [-0.24, 0.31, 11.53], [-1.95, 4.18, 11.59], [-1.16, 2.11, 11.76], [-1.18, 5.77, 11.82], [-2.74, 6.74, 12.3], [-4.37, 3.07, 12.47], [-0.43, 5.67, 13.44], [-2.07, 1.99, 13.59], [-3.62, 2.97, 14.09], [-3.64, 6.63, 14.11], [-2.88, 4.59, 14.31], [-4.52, 1.06, 14.35], [-0.27, 3.28, 15.16], [-1.95, 7.1, 15.19], [-1.19, 5.06, 15.39], [-1.17, 1.37, 15.41], [-2.72, 2.35, 15.92], [-4.4, 6.03, 16.07], [-0.43, 1.26, 17.04], [-2.11, 4.94, 17.19], [-3.66, 5.93, 17.7], [-3.64, 2.23, 17.72], [-2.88, 0.19, 17.92], [-4.56, 4.02, 17.95], [-0.31, 6.23, 18.76], [-1.95, 2.7, 18.79], [-1.19, 0.66, 19.0], [-1.21, 4.32, 19.02], [-2.76, 5.3, 19.52], [-4.4, 1.63, 19.67], [-0.48, 4.24, 20.65], [-2.1, 0.56, 20.84], [-3.67, 1.53, 21.29], [-3.68, 5.19, 21.3], [-2.96, 3.17, 21.52], [-4.6, 6.96, 21.56], [-0.29, 1.84, 22.36], [-2.06, 5.71, 22.52], [-1.27, 3.58, 22.51], [-1.23, 7.3, 22.7], [-2.77, 0.93, 23.16], [-4.55, 4.5, 23.36], [-0.46, 0.03, 24.33], [-2.12, 3.37, 24.36], [-3.53, 4.31, 24.81], [-3.53, 0.48, 24.92], [-3.0, 5.91, 25.38], [-2.91, 1.15, 26.56], [-5.59, 4.65, 7.56], [-6.19, 1.73, 7.33], [-5.75, 6.29, 8.42], [-6.21, 3.13, 8.33], [-7.89, 3.53, 8.72], [-9.2, 0.1, 8.84], [-5.38, 2.74, 9.9], [-6.98, 6.39, 9.94], [-8.5, 0.03, 10.46], [-8.59, 3.64, 10.54], [-7.76, 1.62, 10.73], [-9.49, 5.46, 10.69], [-5.14, 0.31, 11.53], [-6.86, 4.18, 11.59], [-6.06, 2.11, 11.76], [-6.09, 5.77, 11.82], [-7.64, 6.74, 12.3], [-9.28, 3.07, 12.47], [-5.34, 5.67, 13.44], [-6.98, 1.99, 13.59], [-8.53, 2.97, 14.09], [-8.55, 6.63, 14.11], [-7.79, 4.59, 14.31], [-9.43, 1.06, 14.35], [-5.17, 3.28, 15.16], [-6.86, 7.1, 15.19], [-6.1, 5.06, 15.39], [-6.08, 1.37, 15.41], [-7.63, 2.35, 15.92], [-9.31, 6.03, 16.07], [-5.34, 1.26, 17.04], [-7.02, 4.94, 17.19], [-8.57, 5.93, 17.7], [-8.55, 2.23, 17.72], [-7.79, 0.19, 17.92], [-9.47, 4.02, 17.95], [-5.21, 6.23, 18.76], [-6.86, 2.7, 18.79], [-6.1, 0.66, 19.0], [-6.12, 4.32, 19.02], [-7.67, 5.3, 19.52], [-9.31, 1.63, 19.67], [-5.39, 4.25, 20.66], [-7.02, 0.54, 20.8], [-8.56, 1.52, 21.29], [-8.59, 5.2, 21.29], [-7.85, 3.15, 21.53], [-9.51, 6.97, 21.62], [-5.21, 1.85, 22.35], [-6.92, 5.67, 22.47], [-6.19, 3.6, 22.61], [-6.12, 7.27, 22.65], [-7.63, 0.95, 23.13], [-9.52, 4.54, 23.22], [-5.33, 7.29, 24.22], [-7.14, 3.48, 24.48], [-8.57, 4.49, 24.74], [-8.38, 0.67, 24.86], [-8.03, 6.11, 25.04], [-9.43, 3.93, 26.22], [-7.88, 1.33, 46.16], [-4.44, 3.63, 46.34], [-6.18, 6.21, 46.43], [-0.35, 1.23, 44.96], [-3.96, 6.12, 45.07], [-6.94, 3.66, 45.46], [-0.47, 4.83, 44.75], [-3.77, 2.65, 44.97], [-7.13, 7.22, 45.28], [-5.17, 1.27, 45.04], [-1.95, 3.48, 45.11], [-8.73, 6.08, 45.15], [-6.23, 6.21, 43.7], [-4.44, 3.7, 43.6], [-2.8, 1.14, 43.73], [-7.84, 1.15, 43.5], [-9.34, 3.52, 43.67], [-1.34, 6.18, 43.66], [-5.35, 1.15, 42.25], [-8.56, 6.11, 42.22], [-2.04, 3.66, 42.11], [-5.38, 4.94, 42.22], [-8.52, 2.48, 42.22], [-2.09, 7.27, 42.2], [-0.46, 1.2, 42.2], [-6.98, 3.59, 42.19], [-3.7, 6.21, 42.19], [-1.29, 6.18, 40.81], [-9.41, 3.58, 40.81], [-7.78, 1.2, 40.77], [-2.87, 1.2, 40.77], [-4.49, 3.57, 40.73], [-6.2, 6.18, 40.73], [-0.42, 1.2, 39.33], [-3.71, 6.1, 39.33], [-6.98, 3.66, 39.33], [-0.44, 4.88, 39.33], [-3.7, 2.51, 39.33], [-7.0, 7.24, 39.33], [-5.33, 1.2, 39.33], [-2.1, 3.58, 39.33], [-8.59, 6.17, 39.33], [-6.2, 6.18, 37.94], [-4.5, 3.58, 37.94], [-2.87, 1.2, 37.9], [-7.78, 1.2, 37.9], [-9.4, 3.57, 37.86], [-1.29, 6.18, 37.86], [-5.33, 1.2, 36.46], [-8.62, 6.1, 36.46], [-2.07, 3.66, 36.46], [-5.35, 4.88, 36.46], [-8.61, 2.51, 36.46], [-2.09, 7.24, 36.46], [-0.42, 1.2, 36.46], [-7.01, 3.58, 36.46], [-3.69, 6.17, 36.46], [-1.29, 6.18, 35.07], [-9.41, 3.58, 35.07], [-7.78, 1.2, 35.03], [-2.87, 1.2, 35.03], [-4.49, 3.57, 34.99], [-6.2, 6.18, 34.99], [-0.42, 1.2, 33.59], [-3.71, 6.1, 33.59], [-6.98, 3.66, 33.59], [-0.44, 4.88, 33.59], [-3.7, 2.51, 33.59], [-7.0, 7.24, 33.59], [-5.33, 1.2, 33.59], [-2.1, 3.58, 33.59], [-8.59, 6.17, 33.59], [-6.2, 6.18, 32.2], [-4.5, 3.58, 32.2], [-2.87, 1.2, 32.16], [-7.78, 1.2, 32.16], [-9.4, 3.57, 32.12], [-1.29, 6.18, 32.12], [-5.36, 1.18, 30.7], [-8.57, 6.1, 30.68], [-2.06, 3.66, 30.73], [-5.37, 4.91, 30.67], [-8.56, 2.5, 30.68], [-2.04, 7.25, 30.75], [-0.47, 1.21, 30.73], [-7.01, 3.61, 30.71], [-3.67, 6.2, 30.73], [-1.32, 6.24, 29.25], [-9.43, 3.55, 29.29], [-7.85, 1.25, 29.35], [-2.89, 1.28, 29.32], [-4.55, 3.66, 29.1], [-6.24, 6.31, 29.37], [-0.39, 1.28, 27.72], [-3.77, 6.08, 27.96], [-6.89, 3.52, 27.68], [-0.39, 4.81, 27.96], [-3.63, 2.36, 27.91], [-7.0, 7.16, 27.75], [-5.34, 1.29, 27.92], [-2.11, 3.6, 27.86], [-8.64, 6.17, 27.94], [-6.03, 6.04, 26.73], [-4.4, 3.51, 26.17], [-7.88, 1.2, 26.58]], "relaxed_positions_A": [[-0.68, 4.65, 7.56], [-1.28, 1.73, 7.33], [-0.85, 6.29, 8.42], [-1.31, 3.13, 8.33], [-2.98, 3.53, 8.72], [-4.29, 0.1, 8.84], [-0.47, 2.74, 9.9], [-2.08, 6.39, 9.94], [-3.59, 0.03, 10.46], [-3.68, 3.64, 10.54], [-2.85, 1.62, 10.73], [-4.58, 5.46, 10.69], [-0.24, 0.31, 11.53], [-1.95, 4.18, 11.59], [-1.16, 2.11, 11.76], [-1.18, 5.77, 11.82], [-2.74, 6.74, 12.3], [-4.37, 3.07, 12.47], [-0.43, 5.67, 13.44], [-2.07, 1.99, 13.59], [-3.62, 2.97, 14.09], [-3.64, 6.63, 14.11], [-2.88, 4.59, 14.31], [-4.52, 1.06, 14.35], [-0.27, 3.28, 15.16], [-1.95, 7.1, 15.19], [-1.19, 5.06, 15.39], [-1.17, 1.37, 15.41], [-2.72, 2.35, 15.92], [-4.4, 6.03, 16.07], [-0.43, 1.26, 17.04], [-2.11, 4.94, 17.19], [-3.66, 5.93, 17.7], [-3.64, 2.23, 17.72], [-2.88, 0.19, 17.92], [-4.56, 4.02, 17.95], [-0.31, 6.23, 18.76], [-1.95, 2.7, 18.79], [-1.19, 0.66, 19.0], [-1.21, 4.32, 19.02], [-2.76, 5.3, 19.52], [-4.4, 1.63, 19.67], [-0.47, 4.23, 20.64], [-2.09, 0.55, 20.82], [-3.66, 1.52, 21.29], [-3.68, 5.18, 21.33], [-2.94, 3.15, 21.51], [-4.6, 6.96, 21.54], [-0.28, 1.83, 22.36], [-2.04, 5.69, 22.51], [-1.26, 3.57, 22.54], [-1.22, 7.29, 22.7], [-2.75, 0.91, 23.15], [-4.54, 4.5, 23.35], [-0.45, -0.0, 24.31], [-2.12, 3.36, 24.36], [-3.53, 4.31, 24.81], [-3.52, 0.47, 24.93], [-2.97, 5.9, 25.38], [-2.9, 1.15, 26.55], [-5.59, 4.65, 7.56], [-6.19, 1.73, 7.33], [-5.75, 6.29, 8.42], [-6.21, 3.13, 8.33], [-7.89, 3.53, 8.72], [-9.2, 0.1, 8.84], [-5.38, 2.74, 9.9], [-6.98, 6.39, 9.94], [-8.5, 0.03, 10.46], [-8.59, 3.64, 10.54], [-7.76, 1.62, 10.73], [-9.49, 5.46, 10.69], [-5.14, 0.31, 11.53], [-6.86, 4.18, 11.59], [-6.06, 2.11, 11.76], [-6.09, 5.77, 11.82], [-7.64, 6.74, 12.3], [-9.28, 3.07, 12.47], [-5.34, 5.67, 13.44], [-6.98, 1.99, 13.59], [-8.53, 2.97, 14.09], [-8.55, 6.63, 14.11], [-7.79, 4.59, 14.31], [-9.43, 1.06, 14.35], [-5.17, 3.28, 15.16], [-6.86, 7.1, 15.19], [-6.1, 5.06, 15.39], [-6.08, 1.37, 15.41], [-7.63, 2.35, 15.92], [-9.31, 6.03, 16.07], [-5.34, 1.26, 17.04], [-7.02, 4.94, 17.19], [-8.57, 5.93, 17.7], [-8.55, 2.23, 17.72], [-7.79, 0.19, 17.92], [-9.47, 4.02, 17.95], [-5.21, 6.23, 18.76], [-6.86, 2.7, 18.79], [-6.1, 0.66, 19.0], [-6.12, 4.32, 19.02], [-7.67, 5.3, 19.52], [-9.31, 1.63, 19.67], [-5.38, 4.23, 20.64], [-7.01, 0.53, 20.8], [-8.56, 1.52, 21.29], [-8.59, 5.19, 21.32], [-7.83, 3.14, 21.53], [-9.5, 6.96, 21.6], [-5.2, 1.84, 22.36], [-6.91, 5.65, 22.46], [-6.18, 3.58, 22.65], [-6.11, 7.26, 22.65], [-7.62, 0.94, 23.12], [-9.51, 4.54, 23.22], [-5.31, 7.26, 24.21], [-7.13, 3.46, 24.48], [-8.56, 4.49, 24.74], [-8.34, 0.67, 24.87], [-8.0, 6.11, 25.02], [-9.42, 3.95, 26.21], [-7.86, 1.32, 46.16], [-4.42, 3.61, 46.34], [-6.16, 6.2, 46.44], [-0.34, 1.21, 44.96], [-3.94, 6.11, 45.07], [-6.92, 3.64, 45.46], [-0.45, 4.81, 44.75], [-3.76, 2.63, 44.97], [-7.12, 7.2, 45.28], [-5.15, 1.25, 45.04], [-1.93, 3.46, 45.12], [-8.72, 6.07, 45.15], [-6.22, 6.2, 43.7], [-4.42, 3.68, 43.6], [-2.79, 1.13, 43.73], [-7.83, 1.13, 43.5], [-9.32, 3.5, 43.67], [-1.33, 6.16, 43.66], [-5.34, 1.13, 42.25], [-8.54, 6.09, 42.22], [-2.02, 3.64, 42.11], [-5.37, 4.92, 42.22], [-8.5, 2.47, 42.22], [-2.08, 7.26, 42.21], [-0.45, 1.19, 42.2], [-6.96, 3.57, 42.19], [-3.69, 6.19, 42.19], [-1.27, 6.16, 40.81], [-9.39, 3.56, 40.81], [-7.77, 1.18, 40.77], [-2.86, 1.18, 40.77], [-4.48, 3.56, 40.73], [-6.18, 6.16, 40.73], [-0.4, 1.19, 39.33], [-3.7, 6.08, 39.33], [-6.96, 3.64, 39.33], [-0.42, 4.86, 39.33], [-3.68, 2.49, 39.33], [-6.98, 7.23, 39.33], [-5.31, 1.18, 39.33], [-2.08, 3.57, 39.33], [-8.58, 6.15, 39.33], [-6.18, 6.16, 37.94], [-4.48, 3.56, 37.94], [-2.86, 1.18, 37.9], [-7.77, 1.18, 37.9], [-9.39, 3.56, 37.86], [-1.27, 6.16, 37.86], [-5.31, 1.19, 36.46], [-8.61, 6.08, 36.46], [-2.06, 3.64, 36.46], [-5.33, 4.86, 36.46], [-8.59, 2.49, 36.46], [-2.07, 7.23, 36.46], [-0.4, 1.18, 36.46], [-6.99, 3.57, 36.46], [-3.67, 6.15, 36.46], [-1.27, 6.16, 35.07], [-9.39, 3.56, 35.07], [-7.77, 1.18, 35.03], [-2.86, 1.18, 35.03], [-4.48, 3.56, 34.99], [-6.18, 6.16, 34.99], [-0.4, 1.19, 33.59], [-3.7, 6.08, 33.59], [-6.96, 3.64, 33.59], [-0.42, 4.86, 33.59], [-3.68, 2.49, 33.59], [-6.98, 7.23, 33.59], [-5.31, 1.18, 33.59], [-2.08, 3.57, 33.59], [-8.58, 6.15, 33.59], [-6.18, 6.16, 32.2], [-4.48, 3.56, 32.2], [-2.86, 1.18, 32.16], [-7.77, 1.18, 32.16], [-9.39, 3.56, 32.12], [-1.27, 6.16, 32.12], [-5.35, 1.17, 30.72], [-8.55, 6.09, 30.7], [-2.04, 3.64, 30.75], [-5.35, 4.89, 30.69], [-8.54, 2.48, 30.7], [-2.03, 7.24, 30.76], [-0.46, 1.19, 30.72], [-6.99, 3.59, 30.71], [-3.65, 6.19, 30.73], [-1.31, 6.24, 29.24], [-9.42, 3.53, 29.29], [-7.83, 1.23, 29.36], [-2.88, 1.28, 29.33], [-4.54, 3.66, 29.09], [-6.22, 6.29, 29.36], [-0.38, 1.24, 27.77], [-3.76, 6.07, 27.99], [-6.89, 3.5, 27.72], [-0.38, 4.8, 27.98], [-3.62, 2.36, 27.92], [-6.99, 7.14, 27.77], [-5.33, 1.28, 27.92], [-2.11, 3.61, 27.86], [-8.63, 6.15, 27.94], [-6.02, 6.05, 26.72], [-4.4, 3.51, 26.15], [-7.87, 1.2, 26.59]], "largest_force_eV_per_A": 0.028}, "notes_on_the_results": {"warnings": ["Ba₃MgNb₂O₉'s bare levels, and so the dipole, are those of its partly filled plane, and may be far from a real surface's. So may the line-up, where the crystals hardly bond.", "The joined cell has rearranged, moving an atom of O in ZnWO₄ by 2.6 Å, and another search could end elsewhere.", "The crystals have begun to react or mix, and the values include that. These atoms have lost at least half of their shortest bonds to their own crystal, and are bonded to the other: 1 O of ZnWO₄ (from W to Nb) and 1 O of ZnWO₄ (from Zn to Mg).", "Alone, the slab of Ba₃MgNb₂O₉ has rearranged, moving an atom of O by 3.0 Å. Its bare levels are that slab's, and the work is measured against it."]}, "run_times": ["structure search with the learned potential PET-MAD and D3 (225 atoms): 791 s on 16 vCPUs (Intel Xeon).", "r²SCAN+rVV10 potentials and edges of a bulk crystal in our DFT code, 2 runs (12 to 15 atoms): 8 to 11 s each on 16 vCPUs (AMD EPYC, Intel Xeon).", "HSE06 band edges of a bulk crystal in our DFT code, 2 runs (12 to 15 atoms): 9 to 10 s each on 16 vCPUs (AMD EPYC).", "r²SCAN+rVV10 relaxation of a slab in our DFT code, 5 runs (105 to 225 atoms): 56 to 1,037 s each on 16 vCPUs (AMD EPYC).", "r²SCAN+rVV10 single point of a slab in our DFT code, 5 runs (105 to 225 atoms): 36 to 376 s each on 16 vCPUs (AMD EPYC)."]}